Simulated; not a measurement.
{"property": "nucleation of a metal on a surface: a small cluster, flat against heaped", "metal": "Au", "atoms": 3, "substrate": "graphene", "series": ["Au clusters on graphene, by the number of atoms", "Clusters of 3 atoms on graphene, by the metal", "Clusters of 3 Au atoms, by the substrate"], "slab": "It's one free-standing layer. Its cell has 50 atoms.", "method": "Plane-wave PAW DFT, with a dipole correction, a 4×4 k-mesh and 0.05 eV of Gaussian smearing, from which the energies are extrapolated to none. r²SCAN+rVV10 (cutoff 450 eV) chose the structures. PBEsol (420 eV) and rev-vdW-DF2 (420 eV) relaxed those again wherever they give a value, with no wider search. Each of these has its own lattice constant. In the DFT code each final energy had a search for lower electronic states with collinear spins, which doesn't try every magnetic order. There is no spin–orbit, zero-point or thermal term, and no vibrations were calculated. The free atom is in each method's lowest state, which needn't be the real atom's.", "search": "The learned potentials PET-MAD-S v1.6.0 and PET-OMat-S v1.0.0 (with D3) and a third one relaxed 370 random, grown and altered starts, and any that split or came within 4.3 Å of its periodic image was dropped. r²SCAN+rVV10 at 450 eV on a 2×2 k-mesh shifted off Γ began to relax 16 of their low structures, and went on with 7, of which 4 had the full settings. A potential also chose some of the relaxations' steps, but every structure here ends on DFT's own forces (at most 0.06 eV/Å, or 0.08 in the other relaxed methods).", "definitions": "A cluster is heaped if an atom sits on top of others, or stands over 1.2 Å above one and clearly further from the slab, so an upright one counts. Any other is called flat, and can be tilted, puckered or even three-dimensional. Either may be a saddle. One under which a bond of the slab has parted counts apart, as reacted. Reactions, alloying and defects weren't searched for. But for their difference, the energies are of the lower of flat and heaped, and a positive binding is a gain.", "known_errors": "This method missed our own marks against measurements. In r²SCAN+rVV10, dimers' binding on metals had a median error of 47% (0.09 eV; always guessing the measured median gives 34%), too strong in 6 of 14, with the right sign in 10 of 11 changes over 0.1 eV. Lone atoms' binding, nearly all on metals, had a median error of 26% (0.53 eV; always guessing the measured median gives 15%), too strong in 21 of 26, with the right sign in 48 of 62 changes over 0.1 eV. Whether the flat cluster of six is the lower gave the observed wetting in 50 of 59 pairs, and wrongly said 'wets' in 9 and 'does not wet' in 0, while guessing that metals alone are wetted gets 50. No nitride, silica or passivated face was among these. A search of twice the effort from another seed, on 25 random pairs of this sort, ended over 0.1 eV lower for 8 of 129 structures and as much higher for 1 (by at most 1.2 eV, or 11% of that one's binding against free atoms). It found 6 forms that the first hadn't, and missed 3. With a denser mesh (and a metal one layer thicker) or a wider sheet, the binding per atom of 12 clusters of four against free atoms moved by at most 0.09 eV (2%). Heaped less flat moved by at most 0.11 eV (10% of its mean size), but for one case whose new search missed the lowest heap, by 2.0 eV.", "energies_eV": {"heaped less flat, for the whole cluster (positive if flat is lower)": {"r²SCAN+rVV10": -0.4, "PBEsol": -0.66, "rev-vdW-DF2": -0.2}, "binding per atom, against lone adatoms": {"r²SCAN+rVV10": 1.22, "PBEsol": 1.33, "rev-vdW-DF2": 1.17}, "binding of the last atom, against a lone adatom": {"r²SCAN+rVV10": 1.23, "PBEsol": 1.31, "rev-vdW-DF2": 1.09}, "energy per atom over the bulk metal": {"r²SCAN+rVV10": 2.09, "PBEsol": 2.0, "rev-vdW-DF2": 1.82}, "binding per atom, against free atoms": {"r²SCAN+rVV10": 1.72, "PBEsol": 1.74, "rev-vdW-DF2": 1.55}}, "agreement_on_the_sign": {"heaped less flat, for the whole cluster (positive if flat is lower)": "all 3 methods agree", "binding per atom, against lone adatoms": "all 3 methods agree"}, "structures_in_r²SCAN+rVV10": {"surface_cell_ang": [[12.27, 0.0], [6.14, 10.63]], "flat": {"shape": "a line", "raised_atoms": 0, "distances_between_neighbours_ang": [2.54, 2.54], "each_atom's_nearest_in_the_slab_ang": ["C 3.29", "C 3.16, C 3.20, C 3.49, C 3.55", "C 3.12, C 3.31, C 3.40"], "heights_over_the_clean_slab's_highest_atom_but_H_ang": [3.19, 3.06, 3.08], "largest_move_of_a_slab_atom_but_H_ang": 0.05, "bader_charge_e": -0.32, "atoms'_Hirshfeld_moments_muB": [0.0, -0.3, -0.3], "moment_of_the_cell_muB": -0.6, "work_function_eV": 5.78, "binding_within_the_cluster_lifted_off_and_frozen_eV": 3.87, "binding_of_that_frozen_cluster_to_the_slab_eV": 0.91, "distance_to_its_periodic_image_ang": 7.2, "atoms_from_its_middle_ang": ["Au 0.01 0.00 0.08", "Au -1.34 2.15 -0.05", "Au 1.33 -2.15 -0.03"], "nearest_slab_atoms_ang": ["C 1.78 -2.10 -3.13", "C -0.67 2.15 -3.14", "C -1.90 2.86 -3.12", "C 0.55 0.02 -3.16", "C 0.55 -1.39 -3.16", "C 1.78 -3.52 -3.11", "C -0.67 0.73 -3.16", "C -3.13 2.15 -3.12", "C 3.01 -1.39 -3.12"]}, "heaped": {"shape": "planar", "raised_atoms": 2, "distances_between_neighbours_ang": [2.59, 2.59, 2.67], "each_atom's_nearest_in_the_slab_ang": ["C 2.29, C 2.30", "C 4.42", "C 4.46"], "heights_over_the_clean_slab's_highest_atom_but_H_ang": [2.32, 4.51, 4.57], "largest_move_of_a_slab_atom_but_H_ang": 0.14, "bader_charge_e": -0.05, "atoms'_Hirshfeld_moments_muB": [0.0, -0.4, -0.4], "moment_of_the_cell_muB": -1.0, "work_function_eV": 4.65, "binding_within_the_cluster_lifted_off_and_frozen_eV": 3.97, "binding_of_that_frozen_cluster_to_the_slab_eV": 1.2, "distance_to_its_periodic_image_ang": 10.0, "atoms_from_its_middle_ang": ["Au -0.03 0.02 -1.48", "Au 1.16 -0.70 0.71", "Au -1.13 0.68 0.77"], "nearest_slab_atoms_ang": ["C 0.59 -0.33 -3.66", "C -0.66 0.39 -3.66", "C 0.58 -1.76 -3.75", "C 1.82 0.39 -3.75", "C -1.89 -0.33 -3.74", "C -0.65 1.81 -3.74"]}}, "lone_adatom": {"binding_against_the_free_atom_eV": {"r²SCAN+rVV10": 0.5, "PBEsol": 0.41, "rev-vdW-DF2": 0.38}, "in_r²SCAN+rVV10": {"each_atom's_nearest_in_the_slab_ang": ["C 2.35"], "heights_over_the_clean_slab's_highest_atom_but_H_ang": [2.49], "largest_move_of_a_slab_atom_but_H_ang": 0.14, "bader_charge_e": -0.07, "atoms'_Hirshfeld_moments_muB": [-0.8], "moment_of_the_cell_muB": -1.0, "work_function_eV": 4.75}}, "free_atom's_unpaired_electrons": {"r²SCAN+rVV10": 1.0, "PBEsol": 1.0, "rev-vdW-DF2": 1.0}, "bulk_metal_cohesive_energy_eV": {"r²SCAN+rVV10": 3.82, "PBEsol": 3.73, "rev-vdW-DF2": 3.37}, "clean_slab_in_r²SCAN+rVV10": {"work_function_eV": 4.27}, "other_runs": "Those of the lone adatom, the clean slab and the other references are in this pair's record of two atoms, and each smaller cluster's in its own.", "run_times": ["relaxations with a learned potential, and not DFT, 4 runs (53 atoms): 1 to 24 s each on one shared H100.", "search for a cluster's structures on the learned potential PET-MAD-S v1.6.0 (53 atoms): 169 s on 8 vCPUs (AMD EPYC).", "search for a cluster's structures on the learned potential PET-OMat-S v1.0.0 (53 atoms): 294 s on 8 vCPUs (AMD EPYC).", "r²SCAN+rVV10 points of a first look at a cluster, in the DFT code, 4 runs (53 atoms): 56 to 110 s each on 8 vCPUs (AMD EPYC).", "r²SCAN+rVV10 points of a first look at a cluster (first steps chosen on PET-MAD-S v1.6.0, corrected to them), in the DFT code, 6 runs (53 atoms): 70 to 107 s each on 8 vCPUs (AMD EPYC, Intel Xeon).", "r²SCAN+rVV10 points of a first look at a cluster (first steps chosen on PET-OMat-S v1.0.0, corrected to them), in the DFT code, 6 runs (53 atoms): 69 to 106 s each on 8 vCPUs (AMD EPYC, Intel Xeon).", "r²SCAN+rVV10 points that relax a cluster (first steps chosen on PET-OMat-S v1.0.0, corrected to them), in the DFT code (53 atoms): 105 s on 8 vCPUs (AMD EPYC).", "r²SCAN+rVV10 points that relax a cluster (first steps chosen on PET-MAD-S v1.6.0, corrected to them), in the DFT code, 2 runs (53 atoms): 41 to 246 s each on 8 vCPUs (AMD EPYC).", "r²SCAN+rVV10 points that relax a cluster, in the DFT code (53 atoms): 48 s on 8 vCPUs (AMD EPYC).", "r²SCAN+rVV10 points that relax a cluster, with the search for lower states (first steps chosen on PET-MAD-S v1.6.0, corrected to them), in the DFT code, 2 runs (53 atoms): 168 to 209 s each on 16 vCPUs (AMD EPYC).", "r²SCAN+rVV10 points that relax a cluster, with the search for lower states (first steps chosen on PET-OMat-S v1.0.0, corrected to them), in the DFT code (53 atoms): 236 s on 16 vCPUs (AMD EPYC).", "r²SCAN+rVV10 points that relax a cluster, with the search for lower states, in the DFT code (53 atoms): 601 s on 16 vCPUs (AMD EPYC).", "PBEsol points that relax a cluster, with the search for lower states (first steps chosen on PET-MAD-S v1.6.0, corrected to them), in the DFT code, 2 runs (53 atoms): 142 to 150 s each on 16 vCPUs (AMD EPYC).", "rev-vdW-DF2 points that relax a cluster, with the search for lower states (first steps chosen on PET-MAD-S v1.6.0, corrected to them), in the DFT code, 2 runs (53 atoms): 153 to 159 s each on 16 vCPUs (AMD EPYC).", "r²SCAN+rVV10 single points of a cluster lifted off its slab, with the search for lower states, in the DFT code, 2 runs (3 atoms): 69 to 75 s each on 8 vCPUs (AMD EPYC)."]}